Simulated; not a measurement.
{"material": "C2/c LuNbO₄(110) on Pnma SrCaSi(101)", "family": "junctions of semiconductors and insulators", "design": {"substrate": "SrCaSi", "film": "LuNbO4", "fit": 1}, "method": "One abrupt interface between two stoichiometric slabs in vacuum, at 0 K, with the film strained to the substrate. Indices are on the axes of each space group's standard setting. Each crystal was relaxed beforehand in r²SCAN+rVV10 in VASP. The learned potential PET-MAD ranked its faces and endings, and with D3 chose the arrangement, and but for magnetic metals and some other magnets set the film's thinning and inner displacements and each slab's far face, which DFT holds as they are. r²SCAN+rVV10 in our DFT code (PAW, 480 eV, dipole correction) relaxed up to 6 Å on each side of the interface, and the same atoms of each slab alone, for up to three pairs of endings. The values are those of the pair with the highest work of separation less the cost of its two cuts, which is the potential's less what the bare slabs gain in DFT. Band edges are those of the unstrained bulk crystals in HSE06, plus any spin–orbit shift from r²SCAN in VASP, lined up by the atoms' potentials in each slab's middle, and followed to the interface along any field there.", "check_against_measurements": {"summary": "The valence offsets were compared with published measurements on 103 pairs, whatever face was measured, and the conduction offsets on 40, many of them derived from measured gaps. They were 0.91 and 0.93 eV off (root mean square). Half of the valence offsets were within 0.38 eV, but 19 missed by over 1 eV, and the worst by 3.9 eV. Sorted afterwards, those with a face that is said to be made neutral by a partly filled plane, or with a warning of a field, did no better than predicting no change, and those with a gap of over 6 eV were about 1.2 eV off. The work and the dipole are unchecked. About a fifth of the library was added after this comparison: most of its magnets, ordered alloys and semimetals, every crystal of over 24 atoms, and those with Pr, Nd or a noble gas.", "properties": {"valence offset": {"bar": "missed, with a mean error in a change of 0.92 eV, against a bar of 0.35 and 1.76 for predicting no change", "least_change_taken_as_resolved": "0.95 eV"}, "conduction offset": {"bar": "missed, with a mean error in a change of 0.70 eV, against a bar of 0.35 and 1.42 for predicting no change", "least_change_taken_as_resolved": "0.95 eV"}}}, "known_limit": "Where our DFT code holds a lanthanide's 4f shell in the core, it uses pslibrary's PAW files with an added f projector. That projector was set by agreement with VASP, so a repeat in VASP isn't wholly independent.", "warnings": ["The 4f electrons of Lu are held in the core, as for a trivalent atom, by pslibrary's PAW files with an added f projector that was set by agreement with VASP.", "Nothing tests how far the two crystals would react in time, or whether this interface could be grown. Other faces, endings or oxygen contents can give very different values."], "substrate": {"formula": "SrCaSi", "space_group": "Pnma", "lattice_lengths_A": [8.066, 4.911, 9.105], "face": "(101)", "cells_in_the_ending": 1, "outer_planes_before_relaxing": "Sr₂Si, Ca at 0.7 Å, Si at 1.3 Å, Ca at 1.6 Å", "on_the_relaxed_bare_face": "each element's outermost atom lies at a depth of 0.0 Å for Sr, 0.5 Å for Si and 0.9 Å for Ca", "hse06_gap_eV": 0.84, "r2scan_rvv10_gap_without_spin_orbit_coupling_eV": 0.67, "spin_orbit_coupling_included": true, "bare_ionisation_energy_eV": 3.09, "bare_electron_affinity_eV": 2.25}, "film": {"formula": "LuNbO4", "space_group": "C2/c", "lattice_lengths_A": [6.954, 10.71, 5.019], "face": "(110)", "cells_in_the_ending": 1, "outer_planes_before_relaxing": "LuO, O₂ at 0.6 Å, Nb at 1.3 Å, O at 1.6 Å", "on_the_relaxed_bare_face": "each element's outermost atom lies at a depth of 0.0 Å for O, 0.5 Å for Lu and 1.3 Å for Nb", "note": "The lattice lengths are the unstrained crystal's, and the bare levels the strained film's.", "hse06_gap_eV": 5.2, "r2scan_rvv10_gap_without_spin_orbit_coupling_eV": 4.1, "spin_orbit_coupling_included": true, "bare_ionisation_energy_eV": 6.5, "bare_electron_affinity_eV": 1.3}, "fit": "2 cells of LuNbO₄(110) on 1 of SrCaSi(101), with [001] along [010], in 59.7 Å² and 144 atoms; the film is strained by +2.8% and −2.5% in the plane and +0.3% along its normal", "values": {"valence_offset_eV": -3.88, "conduction_offset_eV": 0.48, "work_of_separation_J_per_m2": 1.83, "shortest_distance_across_A": 2.35, "interface_dipole_eV": -0.47, "alignment": "straddling (type I), with the lower conduction edge in SrCaSi and the higher valence edge in SrCaSi"}, "standard_errors": {}, "definitions": {"valence_offset_eV": "The film's valence edge less the substrate's.", "conduction_offset_eV": "The film's conduction edge less the substrate's.", "work_of_separation_J_per_m2": "The energy to part the interface into two relaxed slabs, with the film still strained.", "shortest_distance_across_A": "The shortest distance between an atom of the substrate and one of the film.", "interface_dipole_eV": "How far joining raises the film's levels against the substrate's, from where a common vacuum level puts them."}, "search": ["the learned potential PET-MAD, with D3's dispersion, relaxed 32 placings, and has a work of separation of 2.02 J/m² for this one", "SrCaSi ends, before relaxing and in one cell of its face, in Sr₂Si, Ca at 0.7 Å, Si at 1.3 Å, Ca at 1.6 Å", "LuNbO₄ ends, before relaxing and in one cell of its face, in LuO, O₂ at 0.6 Å, Nb at 1.3 Å, O at 1.6 Å"], "other_endings": [], "bonding": "shortest distance across 2.35 Å (O–Ca, the film's atom first); contacts within 1.17 times their covalent radii and 0.7 Å of both atoms' shortest: O–Ca 1.7 per nm² at 2.35 Å, O–Sr 10.0 per nm² at 2.41–2.68 Å, Lu–Si 3.3 per nm² at 2.96–3.07 Å, Lu–Ca 1.7 per nm² at 3.56 Å", "structure": {"cell_A": [[4.911, 0.0, 0.0], [0.0, 12.164, 0.0], [0.0, 0.0, 56.0]], "symbols": "Sr Si Sr Ca Si Ca Ca Si Ca Sr Si Sr Sr Si Sr Ca Si Ca Ca Si Ca Sr Si Sr Sr Si Sr Ca Si Ca Ca Si Ca Sr Si Sr Sr Si Sr Ca Si Ca Ca Si Ca Sr Si Sr O Lu O O Nb O O Nb O O Lu O O Lu O O Nb O O Nb O O Lu O O Lu O O Nb O O Nb O O Lu O O Lu O O Nb O O Nb O O Lu O O Lu O O Nb O O Nb O O Lu O O Lu O O Nb O O Nb O O Lu O O Lu O O Nb O O Nb O O Lu O O Lu O O Nb O O Nb O O Lu O", "substrate_atoms": 48, "positions_from_the_learned_potential_A": [[3.69, 10.85, 7.19], [1.23, 0.93, 7.63], [1.22, 4.0, 7.69], [3.68, 7.08, 8.02], [1.22, 8.58, 8.58], [3.69, 1.68, 9.0], [1.23, 11.29, 9.91], [3.68, 4.64, 9.97], [1.23, 6.3, 10.62], [3.68, 8.87, 11.2], [3.69, 12.09, 11.52], [1.23, 2.49, 11.43], [3.68, 5.22, 13.33], [1.23, 7.81, 13.35], [1.23, 11.07, 13.59], [3.68, 1.49, 14.06], [1.23, 3.18, 14.63], [3.68, 8.58, 14.95], [1.23, 5.99, 15.84], [3.68, 11.4, 16.16], [1.23, 0.92, 16.74], [3.68, 3.51, 17.2], [3.68, 6.77, 17.45], [1.23, 9.36, 17.46], [3.68, 12.03, 19.37], [1.23, 2.46, 19.39], [1.23, 5.72, 19.63], [3.68, 8.31, 20.1], [1.23, 9.99, 20.67], [3.68, 3.24, 20.99], [1.23, 0.65, 21.88], [3.68, 6.05, 22.2], [1.23, 7.74, 22.78], [3.68, 10.32, 23.24], [3.68, 1.42, 23.48], [1.23, 4.01, 23.5], [3.64, 6.68, 25.43], [1.21, 9.38, 25.31], [1.23, 0.43, 25.64], [3.74, 3.0, 26.16], [1.27, 4.59, 26.69], [3.68, 10.11, 26.94], [1.14, 7.47, 27.66], [3.87, 0.8, 28.29], [1.44, 2.41, 28.77], [3.7, 5.05, 29.57], [3.53, 8.08, 29.06], [1.34, 10.88, 29.7], [1.5, 6.19, 48.81], [2.64, 1.81, 48.27], [3.55, 3.85, 48.18], [1.14, 3.33, 47.88], [2.42, 5.24, 47.54], [1.31, 0.49, 47.2], [3.69, 1.76, 46.51], [4.87, 3.25, 46.4], [1.27, 5.11, 45.97], [3.75, 4.49, 45.5], [2.28, 0.53, 45.11], [1.1, 2.51, 45.13], [3.38, 2.12, 43.91], [2.21, 4.07, 43.93], [0.78, 0.17, 43.51], [0.77, 5.63, 43.19], [4.58, 1.48, 42.67], [0.89, 2.85, 42.38], [3.28, 4.06, 41.98], [4.51, 5.42, 41.69], [3.41, 1.28, 41.16], [0.95, 0.65, 40.86], [2.0, 2.84, 40.45], [0.78, 4.79, 40.41], [3.12, 4.4, 39.29], [4.36, 0.27, 39.25], [0.5, 2.46, 38.85], [2.95, 1.83, 38.54], [4.3, 3.76, 38.02], [0.61, 5.14, 37.73], [0.55, 0.26, 37.32], [1.78, 1.62, 37.03], [3.14, 3.57, 36.51], [0.67, 2.95, 36.17], [1.69, 5.11, 35.81], [2.92, 0.99, 35.72], [0.33, 0.66, 34.56], [4.05, 2.59, 34.59], [0.23, 4.71, 34.08], [2.65, 4.11, 33.76], [3.97, 6.02, 33.33], [2.65, 1.45, 33.08], [0.11, 2.67, 32.39], [1.47, 3.97, 32.25], [2.81, 5.82, 31.82], [0.45, 5.3, 31.36], [3.78, 1.26, 31.25], [2.39, 3.14, 30.78], [3.96, 0.11, 48.81], [0.19, 7.89, 48.27], [1.09, 9.94, 48.18], [3.6, 9.42, 47.88], [4.87, 11.32, 47.54], [3.76, 6.57, 47.2], [1.23, 7.84, 46.51], [2.42, 9.33, 46.4], [3.73, 11.19, 45.97], [1.29, 10.57, 45.5], [4.73, 6.61, 45.11], [3.55, 8.6, 45.13], [0.93, 8.2, 43.91], [4.67, 10.15, 43.93], [3.23, 6.26, 43.51], [3.22, 11.71, 43.19], [2.12, 7.56, 42.67], [3.34, 8.94, 42.38], [0.82, 10.14, 41.98], [2.05, 11.5, 41.69], [0.96, 7.36, 41.16], [3.4, 6.73, 40.86], [4.45, 8.92, 40.45], [3.24, 10.87, 40.41], [0.66, 10.48, 39.29], [1.9, 6.35, 39.25], [2.96, 8.54, 38.85], [0.49, 7.92, 38.54], [1.85, 9.84, 38.02], [3.07, 11.22, 37.73], [3.0, 6.34, 37.32], [4.23, 7.71, 37.03], [0.68, 9.65, 36.51], [3.14, 9.03, 36.18], [4.17, 11.22, 35.82], [0.5, 7.05, 35.76], [2.82, 6.67, 34.6], [1.61, 8.64, 34.63], [2.7, 10.82, 34.15], [0.25, 10.25, 33.87], [1.54, 12.12, 33.36], [0.28, 7.42, 33.12], [2.71, 8.62, 32.61], [3.95, 10.01, 32.4], [0.45, 12.08, 31.8], [2.9, 11.37, 31.56], [1.39, 7.45, 31.25], [0.3, 9.37, 31.23]], "relaxed_positions_A": [[3.69, 10.85, 7.19], [1.23, 0.93, 7.63], [1.22, 4.0, 7.69], [3.68, 7.08, 8.02], [1.22, 8.58, 8.58], [3.69, 1.68, 9.0], [1.23, 11.29, 9.91], [3.68, 4.64, 9.97], [1.23, 6.3, 10.62], [3.68, 8.87, 11.2], [3.69, 12.09, 11.52], [1.23, 2.49, 11.43], [3.68, 5.22, 13.33], [1.23, 7.81, 13.35], [1.23, 11.07, 13.59], [3.68, 1.49, 14.06], [1.23, 3.18, 14.63], [3.68, 8.58, 14.95], [1.23, 5.99, 15.84], [3.68, 11.4, 16.16], [1.23, 0.92, 16.74], [3.68, 3.51, 17.2], [3.68, 6.77, 17.45], [1.23, 9.36, 17.46], [3.68, 12.03, 19.37], [1.23, 2.46, 19.39], [1.23, 5.72, 19.63], [3.68, 8.31, 20.1], [1.23, 9.99, 20.67], [3.68, 3.24, 20.99], [1.23, 0.65, 21.88], [3.68, 6.05, 22.2], [1.23, 7.74, 22.78], [3.68, 10.32, 23.24], [3.68, 1.42, 23.48], [1.23, 4.01, 23.5], [3.64, 6.69, 25.42], [1.23, 9.36, 25.34], [1.23, 0.41, 25.62], [3.75, 2.99, 26.16], [1.28, 4.58, 26.72], [3.7, 10.09, 26.98], [1.14, 7.44, 27.69], [3.88, 0.77, 28.35], [1.45, 2.41, 28.77], [3.71, 5.05, 29.52], [3.54, 8.05, 29.13], [1.35, 10.87, 29.68], [1.5, 6.19, 48.77], [2.63, 1.8, 48.23], [3.54, 3.85, 48.14], [1.13, 3.33, 47.84], [2.41, 5.23, 47.5], [1.3, 0.48, 47.16], [3.68, 1.75, 46.47], [4.87, 3.24, 46.36], [1.26, 5.1, 45.93], [3.74, 4.49, 45.46], [2.27, 0.52, 45.07], [1.09, 2.51, 45.09], [3.37, 2.11, 43.87], [2.2, 4.06, 43.89], [0.77, 0.17, 43.47], [0.76, 5.62, 43.15], [4.57, 1.47, 42.63], [0.88, 2.85, 42.34], [3.27, 4.05, 41.94], [4.5, 5.42, 41.65], [3.41, 1.28, 41.12], [0.94, 0.64, 40.82], [1.99, 2.83, 40.41], [0.77, 4.79, 40.37], [3.11, 4.39, 39.25], [4.35, 0.26, 39.21], [0.49, 2.45, 38.81], [2.94, 1.83, 38.5], [4.3, 3.76, 37.98], [0.6, 5.13, 37.69], [0.54, 0.25, 37.28], [1.77, 1.62, 36.99], [3.13, 3.56, 36.47], [0.67, 2.94, 36.16], [1.69, 5.11, 35.75], [2.94, 0.98, 35.72], [0.33, 0.65, 34.57], [4.06, 2.58, 34.55], [0.18, 4.71, 34.14], [2.61, 4.07, 33.81], [3.98, 6.03, 33.31], [2.66, 1.44, 33.1], [0.1, 2.65, 32.44], [1.46, 3.96, 32.26], [2.76, 5.78, 31.86], [0.37, 5.3, 31.46], [3.77, 1.25, 31.27], [2.37, 3.13, 30.82], [3.95, 0.11, 48.77], [0.18, 7.88, 48.23], [1.09, 9.93, 48.14], [3.59, 9.41, 47.84], [4.86, 11.31, 47.5], [3.75, 6.56, 47.16], [1.23, 7.84, 46.47], [2.41, 9.32, 46.36], [3.72, 11.18, 45.93], [1.28, 10.57, 45.46], [4.73, 6.61, 45.07], [3.55, 8.59, 45.09], [0.92, 8.19, 43.87], [4.66, 10.14, 43.89], [3.22, 6.25, 43.47], [3.21, 11.71, 43.15], [2.12, 7.55, 42.63], [3.33, 8.93, 42.34], [0.81, 10.13, 41.94], [2.04, 11.5, 41.65], [0.95, 7.36, 41.12], [3.39, 6.72, 40.82], [4.45, 8.91, 40.41], [3.23, 10.87, 40.37], [0.66, 10.48, 39.25], [1.89, 6.34, 39.21], [2.95, 8.53, 38.81], [0.48, 7.91, 38.5], [1.84, 9.84, 37.98], [3.06, 11.22, 37.69], [2.99, 6.34, 37.28], [4.23, 7.7, 36.99], [0.68, 9.64, 36.47], [3.13, 9.02, 36.17], [4.17, 11.21, 35.76], [0.51, 7.06, 35.75], [2.83, 6.67, 34.61], [1.62, 8.63, 34.59], [2.66, 10.8, 34.19], [0.2, 10.22, 33.91], [1.54, 12.12, 33.35], [0.3, 7.42, 33.13], [2.73, 8.58, 32.62], [3.95, 10.0, 32.39], [0.41, 12.05, 31.84], [2.87, 11.38, 31.61], [1.4, 7.44, 31.25], [0.34, 9.38, 31.28]], "largest_force_eV_per_A": 0.047}, "run_times": ["structure search with the learned potential PET-MAD and D3 (144 atoms): 482 s on 16 vCPUs (AMD EPYC).", "r²SCAN+rVV10 potentials and edges of a bulk crystal in our DFT code (12 atoms): 6 s on 16 vCPUs (AMD EPYC).", "HSE06 band edges of a bulk crystal in our DFT code (12 atoms): 9 s on 16 vCPUs (AMD EPYC).", "r²SCAN+rVV10 potentials and edges of a bulk crystal in our DFT code (12 atoms): 8 s on 16 vCPUs (AMD EPYC).", "HSE06 band edges of a bulk crystal in our DFT code (12 atoms): 42 s on 16 vCPUs (AMD EPYC).", "r²SCAN+rVV10 relaxation of a slab in our DFT code, 2 runs (96 to 144 atoms): 570 to 3,228 s each on 16 vCPUs (AMD EPYC, Intel Xeon).", "r²SCAN+rVV10 single point of a slab in our DFT code, 2 runs (96 to 144 atoms): 130 to 601 s each on 16 vCPUs (AMD EPYC).", "r²SCAN+rVV10 relaxation of a slab in our DFT code (48 atoms): 69 s on 16 vCPUs (AMD EPYC).", "r²SCAN+rVV10 single point of a slab in our DFT code (48 atoms): 17 s on 16 vCPUs (AMD EPYC)."]}